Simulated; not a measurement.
{"formula": "Ra3CdNb2O9", "space_group": "P-3m1", "property": "Bader charges", "method": {"name": "r²SCAN, with Bader's analysis of the density", "program": "our DFT code", "known_error": "In our tests on over 100 crystals, our DFT code's and VASP's mean charges of an element differed by 0.01 e in the median, and by about 0.3 e at most, in perchlorates, where our DFT code's match a calculation with all the electrons."}, "notes": ["Sites are numbered by element in the order of the structure's list, and are given only where an element's atoms differ by 0.05 e or more.", "A Bader charge is not an oxidation state: in a salt it's usually smaller, and in an alloy it also counts how the atoms share the space.", "Our own script averages the atoms' charges, and gives any maximum of the density on a bond between two like atoms of a non-metal or metalloid to those atoms.", "The values leave out spin–orbit coupling.", "The remaining notes are on the crystal's structure and ground state.", "Nearly all the compounds of Ra from which the hull is built are copies of like elements' compounds, so a missing competing phase is likelier than usual.", "In a wide-gap oxide of Ti, V, Nb, Ta, Mo or W, the gap in r²SCAN is typically 0 to 15% below the measured edge of absorption, by our tests."], "values": {"mean_charges_e": {"Ra": 1.64, "Cd": 1.33, "Nb": 2.8, "O": -1.32}, "charges_of_unlike_sites_e": {"O1": -1.37, "O2": -1.29}, "mean_basin_volumes_Å3": {"Ra": 24.9, "Cd": 13.5, "Nb": 9.1, "O": 13.3}}, "structure": {"cell": {"a": 5.96, "c": 7.345}, "sites": [["Ra", "1a", 0, 0, 0], ["Ra", "2d", "1/3", "2/3", 0.3334], ["Cd", "1b", 0, 0, 0.5], ["Nb", "2d", "1/3", "2/3", 0.8304], ["O", "3e", 0.5, 0, 0], ["O", "6i", 0.1781, 0.8219, 0.6866]], "relaxed_in": "r²SCAN", "starting_structure": "a guess, made by putting other elements into another crystal's structure, with its cell estimated from like compounds, by learned potentials and a fit to DFT's volumes"}, "ground_state": {"method": "r²SCAN", "program": "our DFT code", "energy_above_hull_meV_per_atom": 0, "magnetic_order": "none"}, "run_times": {"this_property": ["Our DFT code, r²SCAN single point with Bader charges (15 atoms, 240 k-points): 47 s on 4 vCPUs (Intel Xeon)."]}}